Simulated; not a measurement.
{"formula": "Cs2PoI4", "space_group": "I4/mmm", "property": "orbital make-up of the electronic states", "method": {"name": "r²SCAN+rVV10, with Löwdin's projections of the states", "program": "our DFT code", "known_error": "In our tests on 61 crystals, our DFT code and VASP agreed within 0.05 eV on a centre and 1 point on a share nine times in ten, but another choice of orbitals often changes a share by 10 to 60% of itself, and typically moves a centre by 0.1 eV, or by 0.3 for an early metal's d and 0.7 for a metal's p."}, "notes": ["Our DFT code projects the states on free atoms' orbitals, made orthogonal by Löwdin's method, and our own script averages over energy, so counts and shares are approximate.", "A shell's centre is the mean energy of the middle 80% of its filled states, over all its element's atoms, and its marks are the means around their 10% and 90% points. Its count includes its share of the bonds, so a formally empty shell has one too.", "Energies are from the valence-band top, and states are counted down to −17 eV. A shell may have gaps between its marks, so its centre is a mean and needn't be a level. Weight in a distant band can pull a mark far out, and the centre too.", "The shares of the highest filled and the lowest empty state are means over any states that are degenerate with them. Those within 0.3 eV can differ, since a flatter band nearby can outweigh that state.", "The rest of the states lies in shells that aren't named, such as most elements' outer s, or in no orbital, as between the atoms. Most metals' empty p shells aren't projected on, so their neighbours' counts and shares take in part of that weight.", "The empty d shell of Cs isn't projected on, so the other atoms' shares take in part of that weight.", "These states are calculated without spin–orbit coupling, which would split Cs 5p, I 5p and Po 6p.", "The remaining notes are on the crystal's structure and ground state.", "Rough estimates, from structures that learned potentials relaxed, put some other structures of this formula higher, and DFT didn't calculate them.", "Nearly all the compounds of Po from which the hull is built are copies of like elements' compounds, so a missing competing phase is likelier than usual."], "caution": "The crystal's structure or ground state is in some doubt; see the notes after the results.", "structure": {"cell": {"a": 8.546, "c": 9.787}, "sites": [["Cs", "4d", 0, 0.5, 0.25], ["Po", "2a", 0, 0, 0], ["I", "8h", 0.2524, 0.2524, 0]], "relaxed_in": "r²SCAN+rVV10", "starting_structure": "a guess, made by putting other elements into another crystal's structure, with its cell estimated from like compounds, by learned potentials and a fit to DFT's volumes"}, "values": {"filled_shells": {"Cs 5p": {"electrons_per_atom": 6.0, "centre_eV": -7.95, "lower_mark_eV": -8.0, "upper_mark_eV": -7.9}, "Po 6p": {"electrons_per_atom": 3.7, "centre_eV": -2.22, "lower_mark_eV": null, "upper_mark_eV": -0.1}, "I 5p": {"electrons_per_atom": 5.5, "centre_eV": -1.85, "lower_mark_eV": -3.4, "upper_mark_eV": -1.1}}, "shares_within_0.3_eV_of_the_valence_band_top_percent": {"Po 6p": 67, "I 5p": 31, "the rest": 1}, "shares_within_0.3_eV_of_the_conduction_band_bottom_percent": {"Po 6p": 53, "I 5p": 37, "the rest": 10}, "shares_of_the_highest_filled_state_percent": {"Po 6p": 65, "I 5p": 34, "the rest": 1}, "shares_of_the_lowest_empty_state_percent": {"Po 6p": 54, "I 5p": 34, "the rest": 12}}, "ground_state": {"method": "r²SCAN+rVV10", "program": "our DFT code", "energy_above_hull_meV_per_atom": 47, "magnetic_order": "none"}, "notes_on_the_results": {"notes": ["Part of Po 6p lies far down, among the s bands, which pull its lower mark down to −5.6 eV, so that isn't given as a value.", "The highest energy at which Cs 5p holds most of the states is −7.82 eV, and the next band begins 3.80 eV above that.", "The remaining notes are on the crystal's structure and ground state.", "Spin–orbit coupling narrows the gap in r²SCAN+rVV10 little, if at all. In our tests on such compounds of Pb, Bi or Po, that gap was typically 20 to 30% narrower than HSE06's, which may itself be too wide."]}, "run_times": {"this_property": ["Our DFT code, r²SCAN+rVV10 single point with density of states (7 atoms, 4×4×4 k-mesh, 9×9×9 k-mesh for the density of states): 18 s on 16 vCPUs (Intel Xeon)."]}}